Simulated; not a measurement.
{"material": "A monolayer of CuAlP₂S₆, of CuInP₂S₆'s type, with 180° walls", "series": ["180° walls in monolayers of CuInP₂S₆'s type, with X, Al and S: the element X changes", "180° walls in monolayers of CuInP₂S₆'s type, with Cu, X and S: the element X changes", "180° walls in monolayers of CuInP₂S₆'s type, with Cu, Al and X: the element X changes"], "method": "Plane-wave PAW DFT in VASP, with static nuclei and no spin or spin–orbit coupling, for a free-standing layer. The layer's type of structure is assumed, and it may never have been made in that form. Stripes of the two polarities, with two uncharged walls along the first lattice vector, are relaxed in r²SCAN+rVV10, PBEsol and LDA, each on its own uniform layer's lattice, at 600 eV and 5×2 k-points in the wider cell. The starts aren't shaken, so a wall may be at a minimum or at the top of its barrier to motion, and no reconstruction was searched for. The FFT grids are set by hand, so that compared runs share them, and VASP warns wherever one is under its accurate size.", "definitions": "The cell is hexagonal, with 10 atoms. The polar shift is the height of the mobile ion (Cu or Ag) over the middle of the chalcogens' two planes. A wall's energy is half the stripes' over the uniform layer's in the same cell, per length, and is negative if stripes are preferred. The stripes' stray fields and the layer's bending add to it, so it goes on changing with their width. It's a lone wall's only where the stripes reach nearly the whole uniform shift. Its width is twice the uniform shift over the steepest gradient between rows, and so can't be much under their spacing.", "known_errors": ["These walls weren't checked against measurements. Their energy follows the depth of the polar well, which differs widely between the methods."], "walls that start between two rows of mobile ions, in a period of 2 cells": {"energy_of_a_wall_meV_per_A": {"r²SCAN+rVV10": -14.15, "PBEsol": -14.39, "LDA": -14.18}, "share_of_the_uniform_shift_that_the_stripes_reach": {"r²SCAN+rVV10": 1.05, "PBEsol": 1.06, "LDA": 1.05}, "r²SCAN+rVV10": {"distance_between_walls_A": 5.2, "polar_shift_of_each_row_A": [-1.324, 1.324], "polar_shift_with_no_walls_A": 1.255}}, "walls that start between two rows of mobile ions, in a period of 4 cells": {"energy_of_a_wall_meV_per_A": {"r²SCAN+rVV10": -16.69, "PBEsol": -17.1, "LDA": -17.74}, "width_A": {"r²SCAN+rVV10": 5.0, "PBEsol": 5.0, "LDA": 4.9}, "share_of_the_uniform_shift_that_the_stripes_reach": {"r²SCAN+rVV10": 1.03, "PBEsol": 1.04, "LDA": 1.03}, "r²SCAN+rVV10": {"distance_between_walls_A": 10.3, "polar_shift_of_each_row_A": [-1.292, 1.298, 1.292, -1.298], "polar_shift_with_no_walls_A": 1.255}}, "methods_agree_on_its_energy's_sign": "yes", "r²SCAN+rVV10_structure_of_the_wider_stripes_with_walls_between_two_rows_of_mobile_ions": {"cell_A": [[5.1501, -2.9734, 0.0], [20.6006, 11.8938, 0.0], [0.0, 0.0, 18.0]], "fractional_positions": {"Cu": "0.3312 0.0834 0.4235; 0.3373 0.3335 0.5804; 0.3352 0.5834 0.5765; 0.3286 0.8335 0.4196", "Al": "0.6589 0.1664 0.5033; 0.6713 0.4166 0.5010; 0.6755 0.6664 0.4967; 0.6624 0.9166 0.4990", "P": "0.9971 0.9991 0.5532; 0.9950 0.0008 0.4322; 0.0123 0.2478 0.5659; 0.0028 0.2522 0.4449; 0.0019 0.5008 0.5678; 0.0064 0.4991 0.4468; 0.9882 0.7522 0.5551; 0.9966 0.7478 0.4341", "S": "0.9806 0.0833 0.5817; 0.6845 0.0895 0.4035; 0.6736 0.9953 0.5791; 0.9538 0.9233 0.4007; 0.3366 0.9186 0.5789; 0.3466 0.9902 0.4013; 0.9626 0.3370 0.5970; 0.6795 0.3360 0.4190; 0.6953 0.2392 0.5961; 0.9588 0.1745 0.4134; 0.3504 0.1689 0.5928; 0.3453 0.2443 0.4172; 0.9575 0.5895 0.5964; 0.6860 0.5833 0.4183; 0.6926 0.4902 0.5987; 0.9890 0.4186 0.4211; 0.3528 0.4233 0.5993; 0.3451 0.4953 0.4209; 0.9765 0.8360 0.5810; 0.6896 0.8370 0.4030; 0.6776 0.7443 0.5828; 0.9741 0.6689 0.4072; 0.3432 0.6745 0.5866; 0.3477 0.7392 0.4039"}}, "run_times": ["r²SCAN+rVV10 relaxation in VASP, 2 runs (10 atoms): 1,134 to 1,213 s each on 16 vCPUs (AMD EPYC, Intel Xeon).", "r²SCAN+rVV10 relaxation in VASP, 7 runs (10 to 40 atoms): 223 to 5,781 s each on 32 vCPUs (AMD EPYC, Intel Xeon).", "PBEsol relaxation in VASP (10 atoms): 589 s on 8 vCPUs (AMD EPYC).", "PBEsol relaxation in VASP, 3 runs (10 to 20 atoms): 186 to 1,485 s each on 16 vCPUs (AMD EPYC, Intel Xeon).", "PBEsol relaxation in VASP, 3 runs (40 atoms): 590 to 2,477 s each on 32 vCPUs (AMD EPYC).", "LDA relaxation in VASP (10 atoms): 473 s on 8 vCPUs (AMD EPYC).", "LDA relaxation in VASP, 4 runs (10 to 20 atoms): 237 to 1,882 s each on 16 vCPUs (AMD EPYC).", "LDA relaxation in VASP, 3 runs (40 atoms): 412 to 2,596 s each on 32 vCPUs (AMD EPYC)."]}